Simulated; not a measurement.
{"formula": "Zr2VIr3", "space_group": "P6_3/mmc", "property": "orbital make-up of the electronic states", "method": {"name": "r²SCAN, with Löwdin's projections of the states", "program": "our DFT code", "known_error": "In our tests on 61 crystals, our DFT code and VASP agreed within 0.05 eV on a centre and 1 point on a share nine times in ten, but another choice of orbitals often changes a share by 10 to 60% of itself, and typically moves a centre by 0.1 eV, or by 0.3 for an early metal's d and 0.7 for a metal's p."}, "notes": ["Our DFT code projects the states on free atoms' orbitals, made orthogonal by Löwdin's method, and our own script averages over energy, so counts and shares are approximate.", "A shell's centre is the mean energy of the middle 80% of its filled states, over all its element's atoms, and its marks are the means around their 10% and 90% points. Its count includes its share of the bonds, so a formally empty shell has one too.", "Energies are from the Fermi level, and states are counted down to −12 eV, or −17 for Zr 4d and V 3d. A shell may have gaps between its marks, so its centre is a mean and needn't be a level. Weight in a distant band can pull a mark far out, and the centre too.", "Densities of states are of both spins, and are converged to about 5%, except beside narrow peaks and in dips. Those at the Fermi level are averaged over about 0.1 eV, so beside a steep edge they take in its tail.", "The rest of the states lies in shells that aren't named, such as most elements' outer s, or in no orbital, as between the atoms. Most metals' empty p shells aren't projected on, so their neighbours' counts and shares take in part of that weight.", "These states are calculated without spin–orbit coupling, which would split Ir 5d."], "values": {"filled_shells": {"Zr 4d": {"electrons_per_atom": 3.0, "centre_eV": -2.68, "lower_mark_eV": -5.4, "upper_mark_eV": -0.4}, "V 3d": {"electrons_per_atom": 3.9, "centre_eV": -2.34, "lower_mark_eV": -5.0, "upper_mark_eV": -0.3}, "Ir 5d": {"electrons_per_atom": 7.9, "centre_eV": -3.59, "lower_mark_eV": -5.6, "upper_mark_eV": -1.2}}, "states_at_the_fermi_level_per_eV_per_atom": 0.96, "mean_states_per_eV_per_atom_in_ranges_from_the_fermi_level": {"−1.5 to 0 eV": 0.82, "−0.3 to 0 eV": 0.9, "0 to 0.3 eV": 0.94, "0 to 1.5 eV": 0.92}, "shares_at_the_fermi_level_percent": {"Zr 4d": 35, "Ir 5d": 28, "V 3d": 25, "the rest": 12}, "states_at_the_fermi_level_per_eV_per_atom_of_its_element": {"Zr 4d": 1.02, "V 3d": 1.44, "Ir 5d": 0.53}}, "structure": {"cell": {"a": 5.359, "c": 7.981}, "sites": [["Zr", "4f", "1/3", "2/3", 0.0586], ["V", "2a", 0, 0, 0], ["Ir", "6h", 0.8312, 0.6624, 0.25]], "relaxed_in": "r²SCAN", "starting_structure": "a guess, made by putting other elements into another crystal's structure, and relaxing or resizing it with learned potentials"}, "ground_state": {"method": "r²SCAN", "program": "our DFT code", "energy_above_hull_meV_per_atom": 0, "magnetic_order": "none"}, "notes_on_the_results": {"notes": ["Within 1.5 eV of the Fermi level the density of states, per eV and atom and averaged over about 0.1 eV, is highest (1.35) at +1.10 eV. Within 1.5 eV of the Fermi level it is lowest (0.49) at −0.70 eV."]}, "run_times": {"this_property": ["Our DFT code, r²SCAN single point with density of states (12 atoms, 320 k-points, 1,764-point k-mesh for the density of states): 18 s on 16 vCPUs (AMD EPYC)."]}}